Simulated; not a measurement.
{"material": "Fd-3m LaPt₂(110) on Fd-3m MgAl₂O₄(110)", "family": "metals on semiconductors and insulators", "design": {"substrate": "MgAl2O4", "film": "LaPt2", "fit": 1}, "method": "One abrupt interface between two stoichiometric slabs in vacuum, at 0 K, with the film strained to the substrate. Each crystal was relaxed beforehand in r²SCAN+rVV10 in VASP. The learned potential PET-MAD ranked its faces and endings, and with D3 chose the arrangement, and but for a ferromagnet set the film's thinning and inner displacements and each slab's far face, which DFT holds as they are. r²SCAN+rVV10 in our DFT code (PAW, 480 eV, dipole correction) relaxed up to 6 Å on each side of the interface, and the same atoms of each slab alone, for up to three pairs of endings. The values are those of the pair with the highest work of separation less what its two cuts cost in the potential. Band edges are those of the unstrained bulk crystals in HSE06, plus any spin–orbit shift from r²SCAN in VASP, lined up by the atoms' potentials in each slab's middle, and followed to the interface along any field there.", "check_against_measurements": {"summary": "The barriers were compared with published measurements on 249 pairs, whatever face was measured and with a pair's two barriers related by its measured gap, and were 0.45 eV off for electrons and 0.53 for holes (root mean square), with the largest misses on wide gaps. Their differences between two substrates under one metal beat predicting none, though for electrons only narrowly without the gaps of over 5 eV, but those between two metals on one substrate didn't: they were 0.44 eV off against 0.38, though 70% of those measured at 0.2 eV or more had the right sign. The works were compared with those of 62 pairs, mostly from liquid drops on ceramics or glass and then raised by 28% (the median by which the solid metals' calculated surface energies exceed their liquids' measured surface tensions), and were 0.76 J/m² too high on average, most of all on nitrides, SiC and diamond, and their differences were worse than predicting none (1.04 against 0.54 J/m²). The dipole is unchecked. Where two metals' barriers were calculated to differ by 0.65 eV or more, the measured difference was typically a third of that, so a ranking of metals is the calculation's, and may not hold in real contacts. The 25 electron barriers that were calculated at 0.6 eV or less, with 1.5 eV or more for holes, were 0.5 eV too low on average. About a fifth of the library was added after this comparison: most of its magnets, ordered alloys and semimetals, every crystal of over 24 atoms, and those with Pr, Nd or a noble gas. Eleven electron barriers with those metals, seven of them Cr's, were then 0.77 eV off, or 0.43 without Cr on BN, which was 2.2 eV too low. Three more were stopped unfinished.", "properties": {"electron barrier": {"bar": "missed, with an error in a change of substrate of 0.63 eV, against a bar of 0.40 and 1.31 for predicting no change", "least_change_taken_as_resolved": "0.65 eV"}, "hole barrier": {"bar": "missed, with an error in a change of substrate of 0.80 eV, against a bar of 0.40 and 1.71 for predicting no change", "least_change_taken_as_resolved": "0.8 eV"}}, "failed": {"a barrier's change between two metals on one substrate": "an error of 0.44 eV, against a bar of 0.40 and 0.38 for predicting no change", "work of separation": "an error in a change of 1.04 J/m², against a bar of 0.45 and 0.54 for predicting no change"}}, "warnings": ["Nothing tests whether the two crystals would react, or whether this interface could be grown. Other faces, endings or oxygen contents can give very different values."], "caution": "Some of these results are doubtful; see the notes after them.", "substrate": {"formula": "MgAl2O4", "space_group": "Fd-3m", "lattice_lengths_A": [8.062, 8.062, 8.062], "face": "(110)", "cells_in_the_ending": 1, "outer_planes_before_relaxing": "AlO, O at 0.3 Å, Mg₂Al₂O₄ at 1.6 Å, Al₂O₂ at 2.9 Å", "hse06_gap_eV": 7.27, "spin_orbit_coupling_included": false, "bare_ionisation_energy_eV": 8.0, "bare_electron_affinity_eV": 0.73}, "film": {"formula": "LaPt2", "space_group": "Fd-3m", "lattice_lengths_A": [7.801, 7.801, 7.801], "face": "(110)", "cells_in_the_ending": 1, "outer_planes_before_relaxing": "Pt₂, La₂Pt₂ at 1.4 Å, Pt₂ at 2.8 Å", "bare_work_function_eV": 3.58}, "fit": "1 cell of LaPt₂(110) on 1 of MgAl₂O₄(110), with [1-10] along [1-10], in 46.0 Å² and 128 atoms; the film is strained by +3.4% and +3.4% in the plane and −2.5% along its normal", "values": {"electron_barrier_eV": 3.15, "hole_barrier_eV": 4.12, "work_of_separation_J_per_m2": 2.01, "shortest_distance_across_A": 2.23, "interface_dipole_eV": -0.29}, "standard_errors": {"work_of_separation_J_per_m2": 0.02, "electron_barrier_eV": 0.02, "hole_barrier_eV": 0.02, "interface_dipole_eV": 0.12, "shortest_distance_across_A": 0.04}, "definitions": {"electron_barrier_eV": "The substrate's conduction edge less the Fermi level.", "hole_barrier_eV": "The Fermi level less the substrate's valence edge.", "work_of_separation_J_per_m2": "The energy to part the interface into two relaxed slabs, with the film still strained.", "shortest_distance_across_A": "The shortest distance between an atom of the substrate and one of the film.", "interface_dipole_eV": "How far joining raises the film's levels against the substrate's, from where a common vacuum level puts them.", "standard_errors": "Rough allowances for tied endings, a field in a slab or charge in r²SCAN's bands. They aren't statistical, and leave out the method's own error."}, "search": ["the learned potential PET-MAD, with D3's dispersion, relaxed 32 placings of 3 pairs of endings, and has a work of separation of 2.16 J/m² for this one", "MgAl₂O₄ ends, before relaxing and in one cell of its face, in AlO, O at 0.3 Å, Mg₂Al₂O₄ at 1.6 Å, Al₂O₂ at 2.9 Å", "LaPt₂ ends, before relaxing and in one cell of its face, in Pt₂, La₂Pt₂ at 1.4 Å, Pt₂ at 2.8 Å"], "other_endings": ["in the same DFT with LaPt₂ ending in Pt, La₂Pt₂ at 1.4 Å, Pt₂ at 2.8 Å, which ranks 0.00 J/m² behind: electron barrier 3.10 eV, hole barrier 4.17 eV, dipole −0.04 eV and work of separation 1.96 J/m²", "in the same DFT with LaPt₂ ending in La₂Pt₂, Pt₂ at 1.4 Å, La₂Pt₂ at 2.8 Å, which ranks 0.36 J/m² behind: electron barrier 2.41 eV, hole barrier 4.86 eV, dipole −0.21 eV and work of separation 1.64 J/m²", "another pair of endings ties with the first, in this ranking or in the potential's alone, so its values could have come first"], "bonding": "shortest distance across 2.23 Å (Pt–O, the film's atom first); contacts within 1.17 times their covalent radii and 0.7 Å of both atoms' shortest: Pt–O 2.2 per nm² at 2.23 Å, La–O 8.7 per nm² at 2.37–2.49 Å, Pt–Al 8.7 per nm² at 2.53–2.87 Å, Pt–Mg 2.2 per nm² at 2.81 Å", "structure": {"cell_A": [[5.7, 0.0, 0.0], [0.0, 8.062, 0.0], [0.0, 0.0, 46.08]], "symbols": "O Al O Mg Mg Al Al O O O O O O Al Al O O Mg Mg Al Al O O O O O O Al Al O O Mg Mg Al Al O O O O O O Al Al O O Mg Mg Al Al O O O O O O Al Al O O Mg Mg Al Al O O O O O O Al Al O O Mg Mg Al Al O O O O O O Al Al O O Mg Mg Al Al O O O O O Al O La La Pt Pt Pt Pt La La Pt Pt Pt Pt La La Pt Pt Pt Pt La La Pt Pt Pt Pt La La Pt Pt Pt Pt", "substrate_atoms": 98, "positions_from_the_learned_potential_A": [[3.7, 4.55, 6.6], [3.01, 3.0, 6.93], [2.93, 1.2, 6.81], [2.95, 5.98, 7.8], [5.48, 4.13, 7.85], [1.57, 0.89, 8.08], [4.17, 0.88, 8.22], [4.21, 2.74, 8.26], [4.38, 7.2, 8.12], [1.48, 2.97, 7.86], [1.4, 7.17, 8.01], [2.78, 1.15, 9.42], [0.07, 0.91, 9.14], [0.06, 6.99, 9.29], [2.87, 3.04, 9.57], [2.86, 4.9, 9.55], [0.0, 5.12, 9.52], [0.01, 1.99, 10.8], [2.85, 7.97, 10.91], [4.29, 5.06, 10.84], [1.42, 5.05, 10.83], [1.26, 6.92, 10.83], [1.56, 3.14, 10.86], [4.46, 6.94, 10.85], [4.14, 3.13, 10.91], [5.7, 5.15, 12.12], [2.85, 4.93, 12.12], [2.85, 3.02, 12.27], [5.7, 7.05, 12.27], [0.0, 0.9, 12.42], [2.85, 1.12, 12.42], [2.85, 6.05, 13.69], [5.7, 4.03, 13.69], [1.43, 1.01, 13.69], [4.28, 1.01, 13.69], [4.12, 2.91, 13.69], [4.43, 7.16, 13.69], [1.58, 2.91, 13.69], [1.27, 7.16, 13.69], [2.85, 1.12, 14.97], [5.7, 0.9, 14.97], [0.0, 7.05, 15.12], [2.85, 3.02, 15.12], [2.85, 4.93, 15.27], [5.7, 5.15, 15.27], [5.7, 2.02, 16.54], [2.85, 0.0, 16.54], [4.28, 5.04, 16.54], [1.43, 5.04, 16.54], [1.27, 6.95, 16.54], [1.58, 3.13, 16.54], [4.43, 6.95, 16.54], [4.12, 3.13, 16.54], [0.0, 5.15, 17.82], [2.85, 4.93, 17.82], [2.85, 3.02, 17.97], [0.0, 7.05, 17.97], [5.7, 0.9, 18.12], [2.85, 1.12, 18.12], [2.85, 6.05, 19.39], [0.0, 4.03, 19.39], [1.43, 1.01, 19.39], [4.28, 1.01, 19.39], [4.12, 2.91, 19.39], [4.43, 7.16, 19.39], [1.58, 2.91, 19.39], [1.27, 7.16, 19.39], [2.85, 1.12, 20.67], [0.0, 0.9, 20.67], [0.0, 7.05, 20.82], [2.85, 3.02, 20.82], [2.85, 4.93, 20.97], [0.0, 5.15, 20.97], [5.7, 2.0, 22.26], [2.85, 8.05, 22.24], [4.27, 5.05, 22.24], [1.42, 5.05, 22.24], [1.25, 6.96, 22.25], [1.58, 3.12, 22.21], [4.43, 6.94, 22.25], [4.14, 3.14, 22.25], [5.69, 5.14, 23.54], [2.83, 4.93, 23.49], [2.86, 3.02, 23.61], [5.67, 7.05, 23.69], [5.64, 0.92, 23.89], [2.93, 1.12, 23.82], [2.78, 6.02, 25.09], [0.05, 3.94, 25.07], [1.44, 0.96, 25.04], [4.26, 0.96, 25.18], [4.0, 3.14, 25.17], [4.39, 7.13, 25.1], [1.51, 2.77, 24.9], [1.29, 7.22, 25.01], [2.8, 1.21, 26.34], [2.59, 3.15, 26.36], [1.61, 4.8, 26.22], [0.73, 6.59, 39.47], [3.58, 0.88, 39.48], [5.02, 3.74, 39.05], [2.17, 3.72, 39.04], [3.58, 5.99, 38.44], [0.73, 1.47, 38.44], [3.6, 2.74, 36.68], [0.74, 4.72, 36.69], [2.16, 7.77, 36.87], [5.02, 7.76, 36.87], [0.74, 1.68, 35.53], [3.59, 5.78, 35.53], [0.74, 6.78, 34.17], [3.58, 0.67, 34.17], [5.01, 3.73, 34.17], [2.17, 3.72, 34.17], [3.58, 5.75, 32.83], [0.73, 1.71, 32.83], [3.67, 2.85, 31.45], [0.92, 5.22, 30.77], [2.2, 7.85, 31.56], [5.0, 7.78, 31.69], [0.49, 1.56, 30.18], [3.87, 5.87, 30.17], [0.05, 6.57, 27.05], [3.12, 0.5, 28.59], [4.78, 3.54, 28.83], [1.97, 3.21, 28.83], [2.88, 5.56, 27.88], [0.07, 1.33, 27.43]], "relaxed_positions_A": [[3.7, 4.55, 6.6], [3.01, 3.0, 6.93], [2.93, 1.2, 6.81], [2.95, 5.98, 7.8], [5.48, 4.13, 7.85], [1.57, 0.89, 8.08], [4.17, 0.88, 8.22], [4.21, 2.74, 8.26], [4.38, 7.2, 8.12], [1.48, 2.97, 7.86], [1.4, 7.17, 8.01], [2.78, 1.15, 9.42], [0.07, 0.91, 9.14], [0.06, 6.99, 9.29], [2.87, 3.04, 9.57], [2.86, 4.9, 9.55], [0.0, 5.12, 9.52], [0.01, 1.99, 10.8], [2.85, 7.97, 10.91], [4.29, 5.06, 10.84], [1.42, 5.05, 10.83], [1.26, 6.92, 10.83], [1.56, 3.14, 10.86], [4.46, 6.94, 10.85], [4.14, 3.13, 10.91], [5.7, 5.15, 12.12], [2.85, 4.93, 12.12], [2.85, 3.02, 12.27], [5.7, 7.05, 12.27], [0.0, 0.9, 12.42], [2.85, 1.12, 12.42], [2.85, 6.05, 13.69], [5.7, 4.03, 13.69], [1.43, 1.01, 13.69], [4.28, 1.01, 13.69], [4.12, 2.91, 13.69], [4.43, 7.16, 13.69], [1.58, 2.91, 13.69], [1.27, 7.16, 13.69], [2.85, 1.12, 14.97], [5.7, 0.9, 14.97], [0.0, 7.05, 15.12], [2.85, 3.02, 15.12], [2.85, 4.93, 15.27], [5.7, 5.15, 15.27], [5.7, 2.02, 16.54], [2.85, 0.0, 16.54], [4.28, 5.04, 16.54], [1.43, 5.04, 16.54], [1.27, 6.95, 16.54], [1.58, 3.13, 16.54], [4.43, 6.95, 16.54], [4.12, 3.13, 16.54], [0.0, 5.15, 17.82], [2.85, 4.93, 17.82], [2.85, 3.02, 17.97], [0.0, 7.05, 17.97], [5.7, 0.9, 18.12], [2.85, 1.12, 18.12], [2.85, 6.05, 19.39], [0.0, 4.03, 19.39], [1.43, 1.01, 19.39], [4.28, 1.01, 19.39], [4.12, 2.91, 19.39], [4.43, 7.16, 19.39], [1.58, 2.91, 19.39], [1.27, 7.16, 19.39], [2.85, 1.12, 20.67], [0.0, 0.9, 20.67], [0.0, 7.05, 20.82], [2.85, 3.02, 20.82], [2.85, 4.93, 20.97], [0.0, 5.15, 20.97], [5.7, 2.0, 22.27], [2.85, 8.05, 22.25], [4.27, 5.05, 22.25], [1.42, 5.05, 22.24], [1.25, 6.96, 22.25], [1.58, 3.12, 22.22], [4.43, 6.94, 22.25], [4.14, 3.13, 22.25], [5.69, 5.14, 23.54], [2.83, 4.93, 23.5], [2.86, 3.01, 23.62], [5.67, 7.05, 23.71], [5.65, 0.91, 23.9], [2.93, 1.12, 23.82], [2.79, 6.02, 25.12], [0.06, 3.97, 25.1], [1.46, 0.95, 25.04], [4.26, 0.97, 25.19], [4.02, 3.1, 25.18], [4.4, 7.13, 25.11], [1.5, 2.77, 24.91], [1.3, 7.22, 25.02], [2.8, 1.19, 26.36], [2.58, 3.15, 26.37], [1.62, 4.8, 26.25], [0.73, 6.62, 39.49], [3.58, 0.91, 39.5], [5.01, 3.77, 39.07], [2.17, 3.74, 39.07], [3.58, 6.02, 38.46], [0.73, 1.49, 38.47], [3.59, 2.76, 36.7], [0.74, 4.74, 36.71], [2.16, 7.8, 36.9], [5.01, 7.78, 36.89], [0.73, 1.71, 35.55], [3.58, 5.81, 35.55], [0.73, 6.81, 34.19], [3.58, 0.7, 34.19], [5.0, 3.76, 34.19], [2.16, 3.75, 34.19], [3.58, 5.78, 32.85], [0.73, 1.74, 32.85], [3.63, 2.83, 31.47], [0.83, 5.14, 30.94], [2.17, 7.85, 31.58], [4.99, 7.81, 31.71], [0.51, 1.59, 30.21], [3.81, 5.9, 30.21], [0.08, 6.58, 27.08], [3.14, 0.55, 28.61], [4.82, 3.57, 28.93], [1.97, 3.23, 28.82], [2.94, 5.56, 27.88], [0.07, 1.38, 27.46]], "largest_force_eV_per_A": 0.024}, "notes_on_the_results": {"known_limit": "An outer plane is only partly filled on MgAl₂O₄(110) (which keeps AlO of a plane of Al₂O₂). Such a face's bare levels may be far from a real surface's, and so may the line-up where the crystals hardly bond. Against measurements of liquid metals on crystals with a gap, this method's works of separation did worse than predicting no change. They are those of ideal, clean faces, and can be many times the measured ones, above all on diamond, SiC and nitrides. Where a line on other endings gives only their values, their warnings weren't printed. Such an ending may have a field, charge in its bands, next to no gap or rearranged atoms, as about half of those in a test of junctions did. Our DFT code often warns that a k-mesh, which is shifted off Γ, lacks the crystal's symmetry. For 107 bulk crystals with that warning, the HSE06 gaps were within 0.1 eV of VASP's. Its effect on the slabs is untested.", "warnings": ["The interface has rearranged, moving an atom of O in MgAl₂O₄ by 1.3 Å and an atom of La in LaPt₂ by 1.9 Å. The work includes that, and another search could end elsewhere."]}, "run_times": ["structure search with the learned potential PET-MAD and D3 (128 atoms): 390 s on 16 vCPUs (AMD EPYC).", "r²SCAN+rVV10 potentials and edges of a bulk crystal in our DFT code (14 atoms): 4 s on 16 vCPUs (AMD EPYC).", "HSE06 band edges of a bulk crystal in our DFT code (14 atoms): 11 s on 16 vCPUs (Intel Xeon).", "r²SCAN+rVV10 relaxation of a slab in our DFT code, 7 runs (30 to 128 atoms): 48 to 1,497 s each on 16 vCPUs (AMD EPYC, Intel Xeon).", "r²SCAN+rVV10 single point of a slab in our DFT code, 7 runs (30 to 128 atoms): 33 to 253 s each on 16 vCPUs (AMD EPYC, Intel Xeon)."]}